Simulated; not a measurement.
{"formula": "Ba3Pt2ZrO9", "space_group": "P6_3/mmc", "property": "phonon spectrum", "method": {"name": "harmonic phonons by finite displacements in r²SCAN", "program": "The DFT code for the forces and phonopy 4.13 for the interpolation, with our own scripts for the force constants and sums", "known_error": "In our tests of r²SCAN on insulators without moments, the highest optical frequency at Γ, without any longitudinal shift, was typically 1.3% from the measured one (91 crystals) and the entropy at 298 K 1.2% (62), with nine in ten within about 6 and 4%, but one soft polar mode was 30% too low."}, "notes": ["The force constants are from frozen waves at 4 distinct wavevectors, on a superlattice that is at least 11 Å across.", "The LO–TO splitting is from Born charges and ε∞ found by perturbation theory with r²SCAN.", "The sums over the modes are given whether or not the crystal survives to each temperature, and leave out anharmonicity and thermal expansion.", "An instability between the calculated wavevectors could be missed, as could a weak one to a uniform strain.", "The Debye temperature is that of a Debye spectrum with the same mean frequency, and can lie far from the usual one, which rests on the sound waves.", "The dispersion's lines are in the reciprocal axes of the conventional cell, and run from Γ up to the wave that doubles the primitive cell. A point with * is interpolated, which is least sure for the lowest branches, and can make a real mode imaginary. At ζ = 0 the longitudinal modes have their shift for that direction.", "The values leave out spin–orbit coupling.", "The remaining notes are on the crystal's structure and ground state.", "In our tests on compounds of Rh, Ir, Pd, Pt or Au with oxygen or a halogen, the gap in r²SCAN was typically 30 to 50% narrower than HSE06's, which may itself be too wide.", "With spin–orbit coupling a gap in r²SCAN is usually too narrow, so it needn't be nearer the real one than the gap without."], "caution": "The crystal's structure or ground state is in some doubt; see the notes after the results.", "structure": {"cell": {"a": 5.809, "c": 14.701}, "sites": [["Ba", "2b", 0, 0, 0.25], ["Ba", "4f", "1/3", "2/3", 0.0907], ["Pt", "4f", "1/3", "2/3", 0.6575], ["Zr", "2a", 0, 0, 0], ["O", "6h", 0.516, 0.032, 0.25], ["O", "12k", 0.1686, 0.3372, 0.5805]], "relaxed_in": "r²SCAN", "starting_structure": "a guess, made by putting other elements into another crystal's structure, and relaxing or resizing it with learned potentials"}, "values": {"has_imaginary_modes": false, "highest_frequency_cm-1": 810, "optical_frequencies_at_gamma_cm-1": [46, 46, 59, 59, 67, 67, 71, 76, 79, 83, 86, 95, 97, 97, 101, 102, 102, 110, 110, 110, 110, 110, 110, 120, 120, 131, 144, 144, 164, 165, 173, 201, 201, 222, 222, 234, 239, 247, 247, 248, 248, 251, 251, 254, 283, 283, 291, 291, 296, 299, 307, 312, 324, 324, 335, 335, 336, 364, 367, 367, 368, 368, 368, 451, 451, 456, 456, 488, 530, 530, 538, 538, 538, 589, 592, 651, 651, 665, 671, 671, 675, 675, 691, 691, 765, 808, 810], "frequencies_at_zone_boundary_cm-1": {"A": [21, 21, 21, 21, 57, 57, 67, 67, 67, 67, 81, 81, 87, 87, 98, 98, 98, 98, 108, 108, 108, 108, 115, 115, 116, 116, 116, 116, 120, 120, 170, 170, 170, 170, 203, 203, 213, 213, 240, 240, 240, 240, 250, 250, 250, 250, 282, 282, 286, 286, 286, 286, 302, 302, 330, 330, 330, 330, 346, 346, 367, 367, 367, 367, 367, 367, 454, 454, 454, 454, 534, 534, 534, 534, 538, 538, 591, 591, 658, 658, 658, 658, 686, 686, 686, 686, 764, 764, 809, 809], "M": [62, 62, 62, 65, 72, 76, 81, 83, 88, 89, 89, 89, 90, 94, 96, 98, 99, 108, 108, 108, 108, 114, 123, 126, 132, 138, 148, 152, 170, 179, 184, 189, 195, 196, 204, 206, 207, 217, 223, 223, 231, 244, 246, 250, 250, 273, 276, 281, 285, 291, 294, 295, 303, 303, 303, 315, 325, 334, 359, 364, 366, 367, 368, 377, 398, 400, 452, 454, 455, 470, 487, 489, 530, 537, 546, 552, 575, 585, 651, 651, 665, 671, 671, 675, 683, 691, 736, 737, 798, 807], "L": [62, 62, 64, 64, 77, 77, 79, 79, 88, 88, 89, 89, 93, 93, 95, 95, 102, 102, 104, 104, 119, 119, 130, 130, 133, 133, 159, 159, 161, 161, 187, 187, 194, 194, 199, 199, 217, 217, 221, 221, 239, 239, 255, 255, 259, 259, 279, 279, 282, 282, 299, 299, 303, 303, 309, 309, 330, 330, 363, 363, 366, 366, 373, 373, 398, 398, 454, 454, 463, 463, 487, 487, 534, 534, 549, 549, 580, 580, 658, 658, 661, 661, 675, 675, 686, 686, 736, 736, 803, 803]}, "dispersion_cm-1": {"(ζ, 0, 0)": {"ζ = 0": [0, 0, 0, 46, 46, 59, 59, 67, 67, 71, 76, 79, 83, 86, 95, 97, 97, 101, 102, 102, 110, 110, 110, 110, 110, 120, 120, 131, 144, 144, 147, 164, 165, 173, 201, 201, 222, 222, 234, 239, 247, 247, 248, 248, 251, 253, 254, 283, 291, 291, 296, 299, 307, 312, 314, 324, 324, 335, 335, 336, 364, 367, 368, 368, 368, 383, 451, 451, 456, 456, 488, 530, 538, 538, 538, 573, 589, 592, 651, 651, 665, 671, 675, 675, 691, 691, 748, 765, 808, 810], "ζ = 1/4*": [39, 45, 62, 62, 64, 70, 73, 75, 80, 81, 81, 83, 95, 95, 96, 97, 101, 102, 105, 106, 111, 111, 116, 117, 121, 127, 137, 138, 140, 146, 158, 181, 185, 200, 200, 206, 207, 210, 227, 237, 241, 244, 245, 250, 260, 263, 269, 278, 287, 289, 301, 302, 302, 304, 313, 327, 331, 331, 343, 346, 354, 365, 368, 370, 389, 392, 453, 454, 454, 462, 487, 508, 532, 536, 545, 561, 583, 587, 651, 653, 665, 672, 675, 681, 684, 691, 743, 747, 804, 809], "ζ = 1/2": [62, 62, 62, 65, 72, 76, 81, 83, 88, 89, 89, 89, 90, 94, 96, 98, 99, 108, 108, 108, 108, 114, 123, 126, 132, 138, 148, 152, 170, 179, 184, 189, 195, 196, 204, 206, 207, 217, 223, 223, 231, 244, 246, 250, 250, 273, 276, 281, 285, 291, 294, 295, 303, 303, 303, 315, 325, 334, 359, 364, 366, 367, 368, 377, 398, 400, 452, 454, 455, 470, 487, 489, 530, 537, 546, 552, 575, 585, 651, 651, 665, 671, 671, 675, 683, 691, 736, 737, 798, 807]}, "(ζ, ζ, 0)": {"ζ = 0": [0, 0, 0, 46, 46, 59, 59, 67, 67, 71, 76, 79, 83, 86, 95, 97, 97, 101, 102, 102, 110, 110, 110, 110, 110, 120, 120, 131, 144, 144, 147, 164, 165, 173, 201, 201, 222, 222, 234, 239, 247, 247, 248, 248, 251, 253, 254, 283, 291, 291, 296, 299, 307, 312, 314, 324, 324, 335, 335, 336, 364, 367, 368, 368, 368, 383, 451, 451, 456, 456, 488, 530, 538, 538, 538, 573, 589, 592, 651, 651, 665, 671, 675, 675, 691, 691, 748, 765, 808, 810], "ζ = 1/3*": [62, 62, 63, 63, 74, 74, 76, 83, 87, 87, 91, 91, 95, 95, 98, 98, 104, 111, 111, 119, 123, 131, 133, 133, 140, 140, 143, 159, 159, 163, 181, 184, 193, 193, 194, 194, 220, 220, 225, 225, 230, 255, 257, 258, 258, 268, 268, 290, 290, 291, 293, 294, 297, 297, 310, 320, 335, 335, 351, 351, 366, 366, 384, 384, 394, 396, 448, 462, 463, 463, 483, 483, 537, 543, 548, 548, 571, 571, 653, 658, 658, 674, 678, 678, 680, 680, 737, 737, 794, 806], "ζ = 1/2": [62, 62, 62, 65, 72, 76, 81, 83, 88, 89, 89, 89, 90, 94, 96, 98, 99, 108, 108, 108, 108, 114, 123, 126, 132, 138, 148, 152, 170, 179, 184, 189, 195, 196, 204, 206, 207, 217, 223, 223, 231, 244, 246, 250, 250, 273, 276, 281, 285, 291, 294, 295, 303, 303, 303, 315, 325, 334, 359, 364, 366, 367, 368, 377, 398, 400, 452, 454, 455, 470, 487, 489, 530, 537, 546, 552, 575, 585, 651, 651, 665, 671, 671, 675, 683, 691, 736, 737, 798, 807]}, "(0, 0, ζ)": {"ζ = 0": [0, 0, 0, 46, 46, 59, 59, 67, 67, 76, 79, 79, 83, 95, 97, 97, 101, 102, 102, 110, 110, 110, 110, 110, 110, 113, 120, 120, 131, 144, 144, 164, 165, 173, 201, 201, 222, 222, 234, 241, 247, 247, 248, 248, 251, 251, 254, 283, 283, 291, 291, 296, 299, 307, 324, 324, 335, 335, 336, 355, 364, 367, 367, 368, 368, 368, 451, 451, 456, 456, 530, 530, 537, 538, 538, 538, 589, 592, 651, 651, 671, 671, 675, 675, 691, 691, 763, 765, 808, 810], "ζ = 1/4*": [4, 4, 31, 37, 37, 62, 62, 68, 68, 72, 80, 80, 83, 96, 97, 97, 100, 100, 102, 108, 108, 109, 109, 113, 113, 114, 119, 119, 122, 143, 152, 152, 179, 189, 189, 193, 226, 228, 230, 230, 246, 246, 249, 249, 251, 251, 267, 284, 284, 289, 289, 294, 298, 306, 326, 326, 334, 334, 340, 352, 365, 367, 367, 368, 368, 368, 452, 452, 456, 456, 531, 531, 537, 537, 537, 538, 590, 591, 653, 653, 665, 665, 681, 681, 690, 690, 763, 765, 808, 810], "ζ = 1/2": [21, 21, 21, 21, 57, 57, 67, 67, 67, 67, 81, 81, 87, 87, 98, 98, 98, 98, 108, 108, 108, 108, 115, 115, 116, 116, 116, 116, 120, 120, 170, 170, 170, 170, 203, 203, 213, 213, 240, 240, 240, 240, 250, 250, 250, 250, 282, 282, 286, 286, 286, 286, 302, 302, 330, 330, 330, 330, 346, 346, 367, 367, 367, 367, 367, 367, 454, 454, 454, 454, 534, 534, 534, 534, 538, 538, 591, 591, 658, 658, 658, 658, 686, 686, 686, 686, 764, 764, 809, 809]}}, "density_of_states": {"bin_width_cm-1": 50, "percent_of_modes": [1, 17, 13, 7, 9, 10, 8, 8, 0, 6, 4, 3, 0, 9, 2, 1, 2]}, "mean_frequency_cm-1": 308, "mean_frequency_by_element_cm-1": {"Ba": 93, "Pt": 202, "Zr": 241, "O": 410}, "debye_temperature_of_the_mean_frequency_K": 591, "widest_gap_cm-1": 58, "branch_groups": [{"branches": 66, "range_cm-1": [0, 400], "kinetic_energy_percent": {"O": 47, "Ba": 27, "Pt": 17}}, {"branches": 4, "range_cm-1": [448, 470], "kinetic_energy_percent": {"O": 94}}, {"branches": 8, "range_cm-1": [483, 592], "kinetic_energy_percent": {"O": 91}}, {"branches": 8, "range_cm-1": [650, 691], "kinetic_energy_percent": {"O": 98}}, {"branches": 2, "range_cm-1": [736, 765], "kinetic_energy_percent": {"O": 96}}, {"branches": 2, "range_cm-1": [794, 810], "kinetic_energy_percent": {"O": 98}}], "zero_point_energy_meV_per_atom": 57.3, "vibrational_free_energy_meV_per_atom": {"50 K": 57, "100 K": 54, "200 K": 41, "298 K": 20, "600 K": -83, "1000 K": -275}, "vibrational_entropy_J_per_K_mol_atoms": {"50 K": 2.5, "100 K": 7.6, "200 K": 17.0, "298 K": 24.4, "600 K": 39.8, "1000 K": 52.1}, "isochoric_heat_capacity_J_per_K_mol_atoms": {"50 K": 4.9, "100 K": 10.3, "200 K": 16.8, "298 K": 20.1, "600 K": 23.4, "1000 K": 24.4}, "isochoric_specific_heat_at_298_K_J_per_g_K": 0.291, "mean_on_site_force_constant_N_per_m": {"Ba": 82, "Pt": 679, "Zr": 369, "O": 195}, "rms_displacement_along_one_axis_at_298_K_Å": {"Ba": 0.092, "Pt": 0.057, "Zr": 0.061, "O": 0.094}, "rms_displacement_along_one_axis_at_0_K_Å": {"Ba": 0.038, "Pt": 0.025, "Zr": 0.031, "O": 0.059}, "rms_displacement_by_axis_at_298_K_Å": {"Ba": {"c": 0.105, "perpendicular to c": 0.085}, "Pt": {"c": 0.055, "perpendicular to c": 0.058}, "Zr": {"c": 0.06, "perpendicular to c": 0.062}, "O": {"c": 0.096, "perpendicular to c": 0.093}}}, "ground_state": {"method": "r²SCAN", "program": "dft", "energy_above_hull_meV_per_atom": 0, "magnetic_order": "none"}, "notes_on_the_results": {"notes": ["The optical frequencies at Γ are without the shift of the longitudinal modes, which takes none above the highest.", "The zone's boundary is listed only where a wave doubles the cell. The softest mode there has 35% of its kinetic energy on Ba, 34% on Pt, 21% on O and 10% on Zr, and moves the atoms mostly perpendicular to c. O moves furthest.", "The remaining notes are on the crystal's structure and ground state.", "The ground state's band edges weren't searched for again with spin–orbit coupling, so its gap with that may be too wide."]}, "run_times": {"this_property": ["r²SCAN single point, 50 runs: from 14 s (30 atoms, 144 k-points) to 1.9 min (60 atoms, 72 k-points) on 16 vCPUs (AMD EPYC), summing to 63 min.", "r²SCAN DFPT permittivity and Born charges with their ground state (30 atoms, 50 k-points, further k-points of its own for the field's response): 25 s on 16 vCPUs (AMD EPYC).", "phonopy, phonon spectrum and thermal properties from given force constants (30 atoms): 5 s on 4 vCPUs (AMD EPYC).", "phonopy, phonon density of states from given force constants (30 atoms): 3 s on 4 vCPUs (AMD EPYC).", "phonopy, phonon dispersion from given force constants (30 atoms): 2 s on 4 vCPUs (AMD EPYC).", "Together these used 17 vCPU-hours."]}}